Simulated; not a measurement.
{"property": "how strain changes a point defect's energies", "host": "rhombohedral LaAlO3", "formula": "LaAlO3", "defect": "a vacancy of La", "symbol": "v_La", "method": "Plane-wave PAW DFT, in a supercell of 160 sites with one k-point away from Γ, Gaussian smearing of 0.01 eV and no symmetry, at 0 K and without vibrations, dispersion or spin–orbit coupling. Each charge starts from its own lowest site, structure and spin, which a search of many sites, rebonded shapes and random moves had found in r²SCAN and HSE06, without strain and with an older build. HSE06 relaxed the atoms to 0.005 eV/Å without strain, and to 0.01 at each strain of the series. DD-r²SCAN, r²SCAN and HSEsol each moved the atoms again, without strain. Each method has its own lattice and elastic constants, and its cutoff's middle is 510 eV in HSE06, 570 eV in DD-r²SCAN, 570 eV in r²SCAN and 570 eV in HSEsol. DD-r²SCAN is a dielectric-dependent global hybrid on r²SCAN, whose 22.6% of exact exchange is the inverse of r²SCAN's optical permittivity. Each relaxed cell was searched for lower electronic states, with an open shell's net spin held. A strained one starts from the unstrained structure and magnetic order, so another form may come lower under strain. Dipoles come from the stress less the perfect supercell's, averaged over the defect's own symmetry. Charged formation energies have Kumagai and Oba's correction, with r²SCAN's static permittivity and its slope in the strain. Their dipoles take the band edge's own slope, in place of the program's estimated offset.", "known_error": "Against measurements, and as a share of their mean size, HSE06 missed the volumes of 12 dopants in Si, Ge, GaAs and diamond by 20% on average, the pressure shifts of 16 levels in Si, Ge, GaAs and InP by 19%, and the traceless dipoles of 6 defects in Si and diamond by 26%, with every clear sign right. Most of those levels' shifts are largely the band's own. No other host was checked, and so no oxide or nitride.", "definitions": "Strain and stress are positive in tension. The conventional cell's a lies along x and its b in the plane of x and y, and tensors are listed as xx, yy, zz, yz, xz and xy. The elastic dipole is minus the formation energy's slope in the strain, with the atoms' chemical potentials fixed. The relaxation volume is that energy's slope in the pressure, where 1 Å³ is 6.24 meV/GPa. It's the crystal's change of volume at a fixed number of sites. An atom's listed neighbours are only its nearest, and may leave out bonds that are over about a tenth longer. So these volumes and the series leave out the new site that a vacancy's atom may take elsewhere, which its formation volume and enthalpy would include. A charged defect's values depend on where its electrons go, and have the Fermi level tied to the valence band's top unless they name the conduction band. Where a strain splits either edge, dipoles and slopes take its mean, while the series takes the highest valence state and the lowest conduction one. Under biaxial strain the crystal is a film on the named plane with a free face, and under uniaxial stress a bar along the named direction with free sides, both by linear elasticity. Slopes are for the printed orientation under each equivalent plane or direction. The series takes at each sign the one that lowers the energy most, as if the defect could turn. Each charge is oriented and turned by itself, so the difference of two charges' printed slopes needn't be a level's. The values hold only for the printed form and its copies under the host's symmetry. Any form on an unlike site or along an unlike bond wasn't strained, though it can lie close in energy and have slopes of the other sign.", "notes": ["This host's stress is far from linear in a strain of 1%, so its elastic constants, and the volumes and slopes that rest on them, are rough.", "By the search it can also take the charge 0, +1 and +2, at which it wasn't strained.", "All the methods share a supercell and k-point that needn't have the host's symmetry. Where an unpaired electron has nearly equal orbitals to choose from, that can pick one or turn the dipole.", "r²SCAN has no value for the charge -1, since its spin was shared out differently.", "At a biaxial strain of -2% in HSE06, the charge -1 may have changed its form, as an atom moved 0.19 Å and its energy is 217 meV higher than the stresses account for.", "r²SCAN has no value for the charge -2, since its spin was shared out differently.", "At a uniaxial strain of +1% in HSE06, the charge -2 may have changed its form, as its energy is 17 meV higher than the stresses account for.", "The series has no value for the charge -2 at a biaxial strain of -2%, since the whole supercell distorted, so the strained host may not be stable around it.", "At a biaxial strain of -2% in HSE06, the charge -3 may have changed its form, as its energy is 23 meV higher than the stresses account for."], "host_crystal": {"space_group": "R-3c", "a_b_c_Å": {"HSE06": [5.359, 5.359, 13.07], "DD-r²SCAN": [5.341, 5.341, 13.046], "r²SCAN": [5.369, 5.369, 13.111], "HSEsol": [5.32, 5.32, 12.979]}, "volume_per_atom_Å3": {"HSE06": 10.83, "DD-r²SCAN": 10.74, "r²SCAN": 10.91, "HSEsol": 10.6}, "bulk_modulus_GPa": {"HSE06": 200, "DD-r²SCAN": 211, "r²SCAN": 200, "HSEsol": 211}, "elastic_constants_in_HSE06_GPa": {"C11": 333, "C12": 166, "C13": 95, "C14": 47, "C24": -47, "C33": 425, "C44": 115, "C56": 47, "C66": 83}, "band_gap_eV": {"HSE06": 5.46, "DD-r²SCAN": 6.22, "r²SCAN": 4.39, "HSEsol": 5.35}, "gap_under_pressure_meV_per_GPa": {"HSE06": -9.1, "DD-r²SCAN": -8.3, "r²SCAN": -5.9, "HSEsol": -11.1}, "dipole_to_add_per_unit_charge_for_the_conduction_band_in_HSE06_eV": [-3.9, -3.9, 2.6, 0.0, 0.0, 0.0]}, "states": [{"charge": -1, "net_spin_μB": 2, "structure_in_HSE06": {"point_group_within_0.04_Å": "2", "in_words": "A site of La, which in the perfect crystal has 12 neighbours at a mean 2.68 Å, is empty, with 2 O at 2.48 Å and 10 O at 2.70 to 2.91 Å from its middle. The largest moments, in μB, are 0.72 on O and 0.71 on O.", "nearest_atoms_Å": ["O 1.24 -2.18 -0.02", "O 1.24 2.14 0.02", "O -2.69 -0.02 0.00", "O -1.29 -0.95 -2.25", "O -1.29 0.92 2.25", "O -0.12 1.60 -2.26", "O -0.12 -1.64 2.27", "O 1.51 -0.68 -2.28", "O 1.51 0.64 2.29", "O 2.90 -0.02 0.00", "O -1.46 2.49 -0.04", "O -1.46 -2.53 0.04"]}, "elastic_dipole_eV": {"HSE06": [-3.0, 1.8, 1.5, 1.3, 0.0, 0.0], "DD-r²SCAN": [-1.9, 2.7, 1.6, 1.3, 0.0, 0.0], "HSEsol": [-3.4, 2.1, 1.4, 1.5, 0.0, 0.0]}, "relaxation_volume_Å3": {"HSE06": 0.1, "DD-r²SCAN": 0.6, "HSEsol": 0.0}, "relaxation_volume_with_the_Fermi_level_at_the_conduction_band_Å3": {"HSE06": 1.5, "DD-r²SCAN": 1.9, "HSEsol": 1.8}, "slopes_of_the_formation_energy": {"meV_per_%_of_biaxial_strain": {"(0 0 1)": {"HSE06": 18, "DD-r²SCAN": -1, "HSEsol": 19}}, "meV_per_%_of_strain_under_uniaxial_stress": {"[1 0 0]": {"HSE06": 50, "DD-r²SCAN": 43, "HSEsol": 59}, "[1 1 0], [0 1 0]": {"HSE06": -19, "DD-r²SCAN": -22, "HSEsol": -25}}}}, {"charge": -2, "net_spin_μB": 1, "structure_in_HSE06": {"point_group_within_0.04_Å": "2", "in_words": "A site of La, which in the perfect crystal has 12 neighbours at a mean 2.68 Å, is empty, with 1 O at 2.46 Å and 11 O at 2.70 to 2.92 Å from its middle. The largest moments, in μB, are 0.72 on O.", "nearest_atoms_Å": ["O 1.24 2.15 0.00", "O -2.69 -0.02 0.05", "O 1.33 -2.34 -0.05", "O -1.30 -0.87 -2.23", "O -0.10 -1.57 2.23", "O 1.50 -0.63 -2.27", "O -1.29 0.98 2.27", "O -0.12 1.67 -2.31", "O 1.51 0.73 2.31", "O 2.90 -0.02 0.07", "O -1.47 2.50 -0.07", "O -1.45 -2.51 0.00"]}, "elastic_dipole_eV": {"HSE06": [-4.8, 0.1, 5.0, 0.6, -1.0, 4.2], "DD-r²SCAN": [-4.0, 0.5, 4.8, 0.5, -0.9, 3.9], "HSEsol": [-4.9, 0.3, 5.0, 0.7, -1.3, 4.5]}, "relaxation_volume_Å3": {"HSE06": 0.0, "DD-r²SCAN": 0.2, "HSEsol": 0.0}, "relaxation_volume_with_the_Fermi_level_at_the_conduction_band_Å3": {"HSE06": 2.9, "DD-r²SCAN": 2.9, "HSEsol": 3.5}, "slopes_of_the_formation_energy": {"meV_per_%_of_biaxial_strain": {"(0 0 1)": {"HSE06": 70, "DD-r²SCAN": 56, "HSEsol": 69}}, "meV_per_%_of_strain_under_uniaxial_stress": {"[1 0 0], [0 1 0]": {"HSE06": 57, "DD-r²SCAN": 51, "HSEsol": 61}, "[1 1 0]": {"HSE06": -68, "DD-r²SCAN": -62, "HSEsol": -84}}}}, {"charge": -3, "net_spin_μB": 0, "structure_in_HSE06": {"point_group_within_0.1_Å": "32", "in_words": "A site of La, which in the perfect crystal has 12 neighbours at a mean 2.68 Å, is empty, with 12 O at 2.66 to 2.91 Å from its middle.", "nearest_atoms_Å": ["O -2.69 0.00 0.00", "O 1.31 -2.31 0.00", "O 1.31 2.31 0.00", "O -0.18 1.61 -2.27", "O -1.34 -0.94 -2.27", "O 1.45 -0.67 -2.27", "O 1.45 0.67 2.27", "O -0.18 -1.61 2.27", "O -1.34 0.94 2.27", "O 2.89 0.00 0.00", "O -1.48 2.52 0.00", "O -1.48 -2.52 0.00"]}, "elastic_dipole_eV": {"HSE06": [-1.7, -1.7, 4.1, 0.0, 0.0, 0.0], "DD-r²SCAN": [-1.8, -1.8, 3.9, 0.0, 0.0, 0.0], "r²SCAN": [-2.0, -2.0, 3.3, 0.0, 0.0, 0.0], "HSEsol": [-1.7, -1.7, 4.2, 0.0, 0.0, 0.0]}, "relaxation_volume_Å3": {"HSE06": 0.1, "DD-r²SCAN": 0.0, "r²SCAN": -0.2, "HSEsol": 0.1}, "relaxation_volume_with_the_Fermi_level_at_the_conduction_band_Å3": {"HSE06": 4.5, "DD-r²SCAN": 4.0, "r²SCAN": 2.6, "HSEsol": 5.4}, "slopes_of_the_formation_energy": {"meV_per_%_of_biaxial_strain": {"(0 0 1)": {"HSE06": 52, "DD-r²SCAN": 52, "r²SCAN": 54, "HSEsol": 53}}, "meV_per_%_of_strain_under_uniaxial_stress": {"[1 0 0], [1 1 0], [0 1 0]": {"HSE06": 12, "DD-r²SCAN": 12, "r²SCAN": 12, "HSEsol": 10}}}}], "levels": [{"transition": "(-1/-2)", "above_the_valence_band_eV": {"HSE06": 0.65, "DD-r²SCAN": 1.11, "HSEsol": 0.59}, "growth_of_its_distance_from_the_valence_band_meV_per_GPa": {"HSE06": -1, "DD-r²SCAN": -2, "HSEsol": 0}, "growth_of_its_distance_from_the_conduction_band_meV_per_GPa": {"HSE06": -9, "DD-r²SCAN": -6, "HSEsol": -11}}, {"transition": "(-2/-3)", "above_the_valence_band_eV": {"HSE06": 0.79, "DD-r²SCAN": 1.25, "HSEsol": 0.72}, "growth_of_its_distance_from_the_valence_band_meV_per_GPa": {"HSE06": 1, "DD-r²SCAN": -1, "HSEsol": 1}, "growth_of_its_distance_from_the_conduction_band_meV_per_GPa": {"HSE06": -10, "DD-r²SCAN": -7, "HSEsol": -12}}], "agreement_of_the_methods": "Each of the defect's volumes and slopes has 3 to 4 methods. Of the 13 that aren't close to zero, they differ on the sign of 1 (the biaxial slope for the charge -1 on (0 0 1)), and their range is a median 23% of the largest size.", "series_in_HSE06": {"hydrostatic_pressure": {"volume_change_%": [-1.5, 0.0, 1.5], "pressure_GPa": [3.1, 0.0, -2.89], "band_gap_eV": [5.426, 5.456, 5.486], "charge_-1": {"change_in_formation_energy_meV": [-2, 0, -6], "mean_distance_from_an_empty_site_of_La_to_its_neighbours_Å": [2.741, 2.759, 2.777]}, "charge_-2": {"change_in_formation_energy_meV": [-4, 0, -3], "mean_distance_from_an_empty_site_of_La_to_its_neighbours_Å": [2.757, 2.775, 2.792]}, "charge_-3": {"change_in_formation_energy_meV": [-3, 0, -4], "mean_distance_from_an_empty_site_of_La_to_its_neighbours_Å": [2.772, 2.789, 2.807]}, "(-1/-2)_above_the_valence_band_eV": [0.653, 0.655, 0.657], "(-2/-3)_above_the_valence_band_eV": [0.791, 0.791, 0.79]}, "biaxial_strain_on_(0 0 1)": {"strain_%": [-2.0, -1.0, 0.0, 1.0, 2.0], "stress_GPa": [-9.81, -4.72, 0.0, 4.4, 8.5], "volume_change_per_unit_strain": 1.55, "band_gap_eV": [5.244, 5.36, 5.456, 5.516, 5.526], "rise_of_the_valence_top_beyond_its_mean_slope_meV": [13, 3, 0, 23, 87], "charge_-1": {"change_in_formation_energy_meV": [132, -37, 0, -21, -107], "mean_distance_from_an_empty_site_of_La_to_its_neighbours_Å": [2.721, 2.74, 2.759, 2.778, 2.797]}, "charge_-2": {"change_in_formation_energy_meV": [null, -130, 0, -11, -137], "mean_distance_from_an_empty_site_of_La_to_its_neighbours_Å": [null, 2.756, 2.775, 2.793, 2.811]}, "charge_-3": {"change_in_formation_energy_meV": [-121, -65, 0, -30, -206], "mean_distance_from_an_empty_site_of_La_to_its_neighbours_Å": [2.753, 2.771, 2.789, 2.807, 2.825]}, "(-1/-2)_above_the_valence_band_eV": [null, 0.562, 0.655, 0.664, 0.624], "(-2/-3)_above_the_valence_band_eV": [null, 0.856, 0.791, 0.772, 0.722]}, "uniaxial_stress_along_[1 0 0]_unless_another_is_named": {"strain_%": [-1.0, 0.0, 1.0], "stress_GPa": [-2.82, 0.0, 3.0], "volume_change_per_unit_strain": 0.34, "band_gap_eV": [4.99, 5.456, 5.163], "rise_of_the_valence_top_beyond_its_mean_slope_meV": [78, 0, 32], "charge_-1": {"direction": ["[1 0 0]", null, "[1 1 0]"], "change_in_formation_energy_meV": [-101, 0, -24], "mean_distance_from_an_empty_site_of_La_to_its_neighbours_Å": [2.755, 2.759, 2.763]}, "charge_-2": {"direction": ["[1 0 0]", null, "[1 1 0]"], "change_in_formation_energy_meV": [-179, 0, -87], "mean_distance_from_an_empty_site_of_La_to_its_neighbours_Å": [2.771, 2.775, 2.779]}, "charge_-3": {"change_in_formation_energy_meV": [-245, 0, -86], "mean_distance_from_an_empty_site_of_La_to_its_neighbours_Å": [2.786, 2.789, 2.793]}, "(-1/-2)_above_the_valence_band_eV": [0.576, 0.655, 0.592], "(-2/-3)_above_the_valence_band_eV": [0.725, 0.791, 0.791]}}, "run_times": ["HSE06 relaxation and search for lower states of the perfect supercell, in the DFT code (160 atoms): 37 s on one H200.", "HSE06 relaxation and search for lower states, in the DFT code, 3 runs (159 atoms): 29 to 42 s each on one H200.", "HSE06 relaxations and searches for lower states under strain of the perfect supercell, in the DFT code, 4 runs (160 atoms): 50 to 96 s each on one H200.", "HSE06 relaxations and searches for lower states under strain, in the DFT code, 3 runs (159 atoms): 202 to 270 s each on one H200.", "DD-r²SCAN relaxation and search for lower states of the perfect supercell, in the DFT code (160 atoms): 49 s on one H200.", "DD-r²SCAN relaxation and search for lower states, in the DFT code, 3 runs (159 atoms): 36 to 54 s each on one H200.", "r²SCAN relaxation and search for lower states of the perfect supercell, in the DFT code (160 atoms): 339 s on 8 vCPUs (AMD EPYC).", "r²SCAN relaxation and search for lower states, in the DFT code, 3 runs (159 atoms): 319 to 689 s each on 8 vCPUs (AMD EPYC, Intel Xeon).", "HSEsol relaxation and search for lower states of the perfect supercell, in the DFT code (160 atoms): 37 s on one H200.", "HSEsol relaxation and search for lower states, in the DFT code, 3 runs (159 atoms): 41 to 57 s each on one H200."]}